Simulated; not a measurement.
{"series": "Core-level shifts of the host's atoms around a guest on a site of Al next to a vacancy of Al in rhombohedral LaAlO₃", "what_changes": "the guest and the charge, and with them at times the shape or the kind of site", "about": "These values are gathered from the members' own records, and the series may have further members that aren't given here. A pair of members is compared in the methods that have both. The methods disagree on it if two put it in opposite orders, each by more than any stated margin, and it's otherwise too close to tell if one is within that margin. Signs are counted likewise. A percentage is null where the mean size is within the margin. Agreement between methods doesn't show that they're right.", "quantities": [{"quantity": "the O 1s shift of any O that is bonded to H, or else of the defect's own O, or else of the one whose bonds it changes most, or if our count of bonds finds none, of the one within 5.5 Å that has the largest initial-state shift, against its own site in the perfect crystal (or, if it's on none, the mean of the sites), in eV", "methods_and_checks": ["Each is a ΔSCF shift in VASP, with a whole core hole, on r²SCAN's structure in a cell of 160 sites, and is positive for a higher binding energy. A small v is a vacancy. This method missed its lab check: r²SCAN's shifts of hosts' atoms were a mean 56% off those measured for the same bonds at surfaces, at interfaces and in films, mostly too large at charged defects and too small at neutral ones, and its shifts of guests were 89% off. That of Si–H in silicon had the wrong sign, and no metal's line was checked."], "members": [{"member": "Hf_Al–v_Al(-2)", "note": "The O is on or near a site of its own, 1.9 Å from the nearest part of the defect, and has 1 Hf at 1.96 Å and 4 La at 2.36 to 2.96 Å.", "r²SCAN": -0.81, "HSE06": -0.79, "PBEsol": -0.78}, {"member": "Mg_Al–v_Al(-2)", "note": "The O is on or near a site of its own, 1.6 Å from the nearest part of the defect, and has 1 O at 1.49 Å and 3 La at 2.32 to 3.21 Å. Another O's initial-state shift in r²SCAN is the other way, -1.07 eV against this one's +1.80.", "r²SCAN": 1.55, "HSE06": 1.66, "PBEsol": 1.43}, {"member": "Si_Al–v_Al(-2)", "note": "The O is on or near a site of its own, 1.7 Å from the nearest part of the defect, and has 1 Si at 1.71 Å and 4 La at 2.46 to 2.72 Å. Another O's initial-state shift in r²SCAN is the other way, +0.30 eV against this one's -0.39.", "r²SCAN": -0.42, "HSE06": -0.41, "PBEsol": -0.39}], "agreement": {"margin": 0.1, "all methods": {"on_each_member's_sign": {"agree": 3, "disagree": 0}, "on_each_pair's_order": {"agree": 3, "disagree": 0}}, "HSE06 against r²SCAN": {"on_each_member's_sign": {"agree": 3, "disagree": 0}, "on_each_pair's_order": {"agree": 3, "disagree": 0}, "mean_difference": 0.0467, "mean_absolute_difference_as_percent_of_the_mean_size": 5.0, "mean_absolute_difference_in_changes_between_members_as_percent_of_their_mean_size": 4.2}, "PBEsol against r²SCAN": {"on_each_member's_sign": {"agree": 3, "disagree": 0}, "on_each_pair's_order": {"agree": 3, "disagree": 0}, "mean_difference": -0.02, "mean_absolute_difference_as_percent_of_the_mean_size": 6.5, "mean_absolute_difference_in_changes_between_members_as_percent_of_their_mean_size": 6.4}}}]}